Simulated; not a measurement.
{"material": "Cmcm InI(010) on P6₃/mmc BaAgSb(10-10)", "family": "junctions of semiconductors and insulators", "design": {"substrate": "BaAgSb", "film": "InI", "fit": 1}, "method": "Our DFT code. r²SCAN+rVV10 with PAW at 480 eV and a dipole correction, on two stoichiometric slabs that meet at one interface, in vacuum. A metal's slab is about 12 Å thick, and another's about 18 to 22 Å, or less in the densest crystals. The learned potential PET-MAD, with D3, thins the strained film, relaxes each slab's far face, and searches the placings of a few stored endings. It moves a magnetic metal, and some other magnets, only as a whole, and those thin as a usual metal does. For up to three pairs of endings, DFT then relaxes up to 6 Å on each side of the interface, with the rest of the film rigid, and the same atoms of each slab alone. The values are those of the pair with the highest work of separation less the cost of its two cuts, which is the potential's less what the bare slabs gain in DFT. Band edges are the unstrained bulk crystals' in HSE06, plus spin–orbit shifts from r²SCAN in VASP where an element is as heavy as Cu (in a magnet, only with Se, Br, Te or I). They are lined up by the atoms' potentials in each slab's middle, and followed to the interface along any field there. Where a metal's carriers enter r²SCAN's own bands, they are read just behind the relaxed atoms. The crystals were relaxed once beforehand in VASP's r²SCAN+rVV10, and PET-MAD ranked their faces.", "check_against_measurements": {"summary": "The valence offsets were compared with published measurements on 103 pairs, whatever face was measured, and the conduction offsets on 40, many of them derived from measured gaps. They were 0.91 and 0.93 eV off (root mean square). Half of the valence offsets were within 0.38 eV, but 19 missed by over 1 eV, and the worst by 3.9 eV. Sorted afterwards, those with a face that is said to be made neutral by a partly filled plane, or with a warning of a field, did no better than predicting no change, and those with a gap of over 6 eV were about 1.2 eV off. The work and the dipole are unchecked. About a fifth of the library was added after this comparison: most of its magnets, ordered alloys and semimetals, every crystal of over 24 atoms, and those with Pr, Nd or a noble gas.", "properties": {"valence offset": {"bar": "missed, with a mean error in a change of 0.92 eV, against a bar of 0.35 and 1.76 for predicting no change", "least_change_taken_as_resolved": "0.95 eV"}, "conduction offset": {"bar": "missed, with a mean error in a change of 0.70 eV, against a bar of 0.35 and 1.42 for predicting no change", "least_change_taken_as_resolved": "0.95 eV"}}}, "known_limit": "Our DFT code often warns that a k-mesh, which is shifted off Γ, lacks the crystal's symmetry. For 107 bulk crystals with that warning, the HSE06 gaps were within 0.1 eV of VASP's. Its effect on the slabs is untested.", "no_result": "In the learned potential PET-MAD the two crystals' atoms mix at once, so the search found no abrupt interface.", "run_times": ["HSE06 band edges of a bulk crystal in our DFT code, 2 runs (4 to 6 atoms): 8 to 11 s each on 16 vCPUs (AMD EPYC).", "r²SCAN+rVV10 potentials and edges of a bulk crystal in our DFT code, 2 runs (4 to 6 atoms): 4 to 6 s each on 16 vCPUs (AMD EPYC)."]}